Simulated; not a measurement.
{"formula": "Zr(SeO3)2", "space_group": "P2_1/c", "property": "infrared spectrum", "method": {"name": "r²SCAN, from the harmonic vibrations at Γ and the Born charges", "program": "dft", "known_error": "In our tests of r²SCAN on 200 measured infrared and Raman lines of 41 crystals, half of the frequencies were within 1.6% and nine in ten within 7%, soft ones worst, but no intensity was compared with a measurement."}, "notes": ["By symmetry, the optical modes are 12Ag + 12Bg, seen in Raman spectra alone; and 14Au + 13Bu, seen in infrared spectra alone.", "Only a few kinds of bond are examined in naming a mode's motion, so it may also stretch others.", "The lines are at their harmonic, transverse frequencies. Stability away from Γ wasn't calculated. Intensities are areas, averaged over directions and for a mole of the formula as it's written. A relative one has the largest as 100, and is null where symmetry forbids the line. Brackets give the direction of the field that is absorbed. Only the main shares of the kinetic energy are given.", "The remaining notes are on the crystal's structure and ground state.", "The gap in r²SCAN is typically 20 to 30% too narrow, by our tests."], "caution": "Some of these results are doubtful; see the notes after them.", "values": {"infrared_active_lines": 27, "strongest_line_cm-1": 680, "its_intensity_km_per_mol": 2469, "total_intensity_km_per_mol": 10020, "highest_polar_longitudinal_frequency_cm-1": 914, "lines": [{"frequency_cm-1": 28, "symmetry": "Au (∥ b)", "relative_intensity": 0, "raman_active": false, "kinetic_energy": "O 44%, Zr 32%, Se 24%"}, {"frequency_cm-1": 52, "symmetry": "Ag", "relative_intensity": null, "raman_active": true, "kinetic_energy": "Se 61%, O 39%", "motion": "shifts SeO₃ groups"}, {"frequency_cm-1": 52, "symmetry": "Bg", "relative_intensity": null, "raman_active": true, "kinetic_energy": "O 92%", "motion": "turns SeO₃ groups"}, {"frequency_cm-1": 79, "symmetry": "Bu (⊥ b)", "relative_intensity": 2, "raman_active": false, "kinetic_energy": "Se 54%, O 34%", "motion": "shifts SeO₃ groups"}, {"frequency_cm-1": 80, "symmetry": "Au (∥ b)", "relative_intensity": 1, "raman_active": false, "kinetic_energy": "Se 59%, O 26%, Zr 15%", "motion": "shifts SeO₃ groups"}, {"frequency_cm-1": 93, "symmetry": "Ag", "relative_intensity": null, "raman_active": true, "kinetic_energy": "O 75%, Se 25%"}, {"frequency_cm-1": 102, "symmetry": "Bg", "relative_intensity": null, "raman_active": true, "kinetic_energy": "O 63%, Se 37%"}, {"frequency_cm-1": 106, "symmetry": "Au (∥ b)", "relative_intensity": 0, "raman_active": false, "kinetic_energy": "O 62%, Se 37%", "motion": "shifts SeO₃ groups"}, {"frequency_cm-1": 133, "symmetry": "Bg", "relative_intensity": null, "raman_active": true, "kinetic_energy": "Se 67%, O 33%", "motion": "shifts SeO₃ groups"}, {"frequency_cm-1": 135, "symmetry": "Bu (⊥ b)", "relative_intensity": 2, "raman_active": false, "kinetic_energy": "O 88%", "motion": "turns SeO₃ groups"}, {"frequency_cm-1": 148, "symmetry": "Bg", "relative_intensity": null, "raman_active": true, "kinetic_energy": "Se 52%, O 48%", "motion": "shifts SeO₃ groups"}, {"frequency_cm-1": 154, "symmetry": "Bu (⊥ b)", "relative_intensity": 4, "raman_active": false, "kinetic_energy": "O 55%, Zr 23%, Se 22%", "motion": "turns SeO₃ groups"}, {"frequency_cm-1": 159, "symmetry": "Au (∥ b)", "relative_intensity": 0, "raman_active": false, "kinetic_energy": "O 74%, Zr 22%", "motion": "turns SeO₃ groups"}, {"frequency_cm-1": 159, "symmetry": "Ag", "relative_intensity": null, "raman_active": true, "kinetic_energy": "Se 61%, O 39%"}, {"frequency_cm-1": 184, "symmetry": "Bu (⊥ b)", "relative_intensity": 10, "raman_active": false, "kinetic_energy": "Zr 52%, O 44%"}, {"frequency_cm-1": 186, "symmetry": "Ag", "relative_intensity": null, "raman_active": true, "kinetic_energy": "O 78%, Se 22%"}, {"frequency_cm-1": 204, "symmetry": "Au (∥ b)", "relative_intensity": 6, "raman_active": false, "kinetic_energy": "O 59%, Zr 35%"}, {"frequency_cm-1": 213, "symmetry": "Au (∥ b)", "relative_intensity": 0, "raman_active": false, "kinetic_energy": "Zr 67%, O 22%"}, {"frequency_cm-1": 237, "symmetry": "Bu (⊥ b)", "relative_intensity": 3, "raman_active": false, "kinetic_energy": "Zr 60%, O 38%"}, {"frequency_cm-1": 253, "symmetry": "Bg", "relative_intensity": null, "raman_active": true, "kinetic_energy": "O 74%, Se 26%"}, {"frequency_cm-1": 268, "symmetry": "Bu (⊥ b)", "relative_intensity": 24, "raman_active": false, "kinetic_energy": "O 74%, Zr 21%"}, {"frequency_cm-1": 271, "symmetry": "Au (∥ b)", "relative_intensity": 19, "raman_active": false, "kinetic_energy": "O 72%, Zr 23%"}, {"frequency_cm-1": 278, "symmetry": "Ag", "relative_intensity": null, "raman_active": true, "kinetic_energy": "O 76%, Se 24%", "motion": "turns SeO₃ groups"}, {"frequency_cm-1": 288, "symmetry": "Ag", "relative_intensity": null, "raman_active": true, "kinetic_energy": "O 77%, Se 23%"}, {"frequency_cm-1": 315, "symmetry": "Bg", "relative_intensity": null, "raman_active": true, "kinetic_energy": "O 64%, Se 36%"}, {"frequency_cm-1": 315, "symmetry": "Bu (⊥ b)", "relative_intensity": 31, "raman_active": false, "kinetic_energy": "Zr 43%, O 43%", "motion": "stretches Zr–O"}, {"frequency_cm-1": 317, "symmetry": "Au (∥ b)", "relative_intensity": 9, "raman_active": false, "kinetic_energy": "Zr 43%, O 40%, Se 18%", "motion": "stretches Zr–O"}, {"frequency_cm-1": 341, "symmetry": "Bu (⊥ b)", "relative_intensity": 8, "raman_active": false, "kinetic_energy": "O 78%, Se 20%", "motion": "bends SeO₃ groups"}, {"frequency_cm-1": 349, "symmetry": "Ag", "relative_intensity": null, "raman_active": true, "kinetic_energy": "O 82%, Se 18%", "motion": "bends SeO₃ groups"}, {"frequency_cm-1": 352, "symmetry": "Au (∥ b)", "relative_intensity": 0, "raman_active": false, "kinetic_energy": "O 82%", "motion": "bends SeO₃ groups"}, {"frequency_cm-1": 374, "symmetry": "Bg", "relative_intensity": null, "raman_active": true, "kinetic_energy": "O 81%, Se 19%", "motion": "bends SeO₃ groups"}, {"frequency_cm-1": 377, "symmetry": "Au (∥ b)", "relative_intensity": 2, "raman_active": false, "kinetic_energy": "O 66%, Se 18%, Zr 16%", "motion": "bends SeO₃ groups"}, {"frequency_cm-1": 384, "symmetry": "Bu (⊥ b)", "relative_intensity": 2, "raman_active": false, "kinetic_energy": "O 64%, Se 20%, Zr 16%", "motion": "bends SeO₃ groups"}, {"frequency_cm-1": 388, "symmetry": "Bg", "relative_intensity": null, "raman_active": true, "kinetic_energy": "O 98%", "motion": "bends SeO₃ groups"}, {"frequency_cm-1": 389, "symmetry": "Ag", "relative_intensity": null, "raman_active": true, "kinetic_energy": "O 92%", "motion": "bends SeO₃ groups"}, {"frequency_cm-1": 461, "symmetry": "Ag", "relative_intensity": null, "raman_active": true, "kinetic_energy": "O 77%, Se 23%", "motion": "bends SeO₃ groups"}, {"frequency_cm-1": 482, "symmetry": "Au (∥ b)", "relative_intensity": 6, "raman_active": false, "kinetic_energy": "O 69%, Se 23%", "motion": "bends SeO₃ groups"}, {"frequency_cm-1": 483, "symmetry": "Bu (⊥ b)", "relative_intensity": 14, "raman_active": false, "kinetic_energy": "O 68%, Se 20%", "motion": "bends SeO₃ groups"}, {"frequency_cm-1": 492, "symmetry": "Bg", "relative_intensity": null, "raman_active": true, "kinetic_energy": "O 81%, Se 19%", "motion": "bends SeO₃ groups"}, {"frequency_cm-1": 668, "symmetry": "Au (∥ b)", "relative_intensity": 97, "raman_active": false, "kinetic_energy": "O 82%, Se 18%", "motion": "stretches Se–O antisymmetrically"}, {"frequency_cm-1": 680, "symmetry": "Bu (⊥ b)", "relative_intensity": 100, "raman_active": false, "kinetic_energy": "O 82%, Se 17%", "motion": "stretches Se–O antisymmetrically"}, {"frequency_cm-1": 696, "symmetry": "Au (∥ b)", "relative_intensity": 12, "raman_active": false, "kinetic_energy": "O 83%, Se 17%", "motion": "stretches Se–O antisymmetrically"}, {"frequency_cm-1": 708, "symmetry": "Ag", "relative_intensity": null, "raman_active": true, "kinetic_energy": "O 85%", "motion": "stretches Se–O antisymmetrically"}, {"frequency_cm-1": 713, "symmetry": "Bg", "relative_intensity": null, "raman_active": true, "kinetic_energy": "O 84%, Se 16%", "motion": "stretches Se–O antisymmetrically"}, {"frequency_cm-1": 713, "symmetry": "Bu (⊥ b)", "relative_intensity": 36, "raman_active": false, "kinetic_energy": "O 83%, Se 17%", "motion": "stretches Se–O antisymmetrically"}, {"frequency_cm-1": 719, "symmetry": "Ag", "relative_intensity": null, "raman_active": true, "kinetic_energy": "O 87%", "motion": "stretches Se–O antisymmetrically"}, {"frequency_cm-1": 870, "symmetry": "Au (∥ b)", "relative_intensity": 4, "raman_active": false, "kinetic_energy": "O 92%", "motion": "stretches Se–O symmetrically"}, {"frequency_cm-1": 874, "symmetry": "Bu (⊥ b)", "relative_intensity": 13, "raman_active": false, "kinetic_energy": "O 92%", "motion": "stretches Se–O symmetrically"}, {"frequency_cm-1": 891, "symmetry": "Bg", "relative_intensity": null, "raman_active": true, "kinetic_energy": "O 92%", "motion": "stretches Se–O symmetrically"}, {"frequency_cm-1": 914, "symmetry": "Bg", "relative_intensity": null, "raman_active": true, "kinetic_energy": "O 90%", "motion": "stretches Se–O antisymmetrically"}, {"frequency_cm-1": 929, "symmetry": "Ag", "relative_intensity": null, "raman_active": true, "kinetic_energy": "O 94%", "motion": "stretches Se–O symmetrically"}]}, "structure": {"cell": {"a": 5.002, "b": 8.705, "c": 7.029, "beta": 110.5}, "sites": [["Zr", "2a", 0, 0, 0], ["Se", "4e", 0.349, 0.1318, 0.662], ["O", "4e", 0.108, 0.0411, 0.7421], ["O", "4e", 0.2375, 0.1832, 0.156], ["O", "4e", 0.3604, 0.641, 0.6215]], "relaxed_in": "r²SCAN", "starting_structure": "a guess, made by putting other elements into another crystal's structure, and relaxing or resizing it with learned potentials"}, "ground_state": {"method": "r²SCAN", "program": "dft", "energy_above_hull_meV_per_atom": 0, "magnetic_order": "none"}, "notes_on_the_results": {"notes": ["The second strongest line, at 668 cm⁻¹, is 97% as strong as the strongest, so a small error could make them change places.", "The Born charges, as means over directions and each element's atoms, are 6.24 for Zr, 3.21 for Se and −2.11 for O. A line's dipole needn't follow from the mean Born charges, since their principal values run from 1.87 to 4.22 for Se and from −4.85 to −0.89 for O."]}, "run_times": {"this_property": ["r²SCAN DFPT Γ-point phonons, permittivity and Born charges with their ground state (18 atoms, 40 k-points, further k-points of its own for the field's response): 29 s on 16 vCPUs (AMD EPYC)."]}}